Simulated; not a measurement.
{"series": "Adsorption of the disubstituted silanes, SiH2X2, on Si₀.₅Ge₀.₅(100)-(2×1), with one H on each dimer atom", "what_changes": "the group X", "about": "These values are gathered from the members' own records, and the series may have further members that aren't given here. A pair of members is compared in the methods that have both. The methods disagree on it if two put it in opposite orders, each by more than any stated margin, and it's otherwise too close to tell if one is within that margin. Signs are counted likewise. A percentage is null where the mean size is within the margin. Agreement between methods doesn't show that they're right.", "quantities": [{"quantity": "adsorption energy, in eV", "methods_and_checks": ["Plane-wave PAW DFT, with one adsorbate in a periodic slab's cell. A learned potential proposed the poses, r²SCAN+rVV10 relaxed the best, and the other functionals took its lowest structure, which they relaxed again on metals and left as it was elsewhere, so another form may be lower in them. Each value is for the lowest structure found in which the adsorbate stays whole, counted from the clean slab and the free adsorbate, and is negative for binding. A member that reacted in every start, or in effect in its lowest structure, is missing. Reactions weren't searched for and no barrier was calculated, so a member with no remark on a lower product may be only metastable too. Members can also differ in their cell, as each one's coverage shows, and unlike surfaces in their slab's thickness and in how fully they're ended."], "members": [{"member": "SiH2Cl2", "note": "0.8 per nm²; no bond to the surface; its class is unchecked against measurements", "r²SCAN+rVV10": -0.3, "rev-vdW-DF2": -0.3, "RPBE-D3": -0.3, "HSE06-D3": -0.45, "ωB97M-V": -0.38}, {"member": "SiH2I2", "note": "0.8 per nm²; no bond to the surface; its class is unchecked against measurements", "r²SCAN+rVV10": -0.4, "rev-vdW-DF2": -0.38, "RPBE-D3": -0.4, "HSE06-D3": -0.66, "ωB97M-V": -0.53}, {"member": "SiH2(NMe2)2", "note": "0.8 per nm²; no bond to the surface; its class is unchecked against measurements", "r²SCAN+rVV10": -0.51, "rev-vdW-DF2": -0.48, "RPBE-D3": -0.47, "HSE06-D3": -0.67, "ωB97M-V": -0.66}, {"member": "SiH2(NEt2)2", "note": "0.4 per nm²; no bond to the surface; its class is unchecked against measurements", "r²SCAN+rVV10": -0.6, "rev-vdW-DF2": -0.59, "RPBE-D3": -0.55, "HSE06-D3": -0.79, "ωB97M-V": -0.76}, {"member": "SiH2(NHtBu)2", "note": "0.4 per nm²; no bond to the surface; its class is unchecked against measurements", "r²SCAN+rVV10": -0.52, "rev-vdW-DF2": -0.52, "RPBE-D3": -0.51, "HSE06-D3": -0.69, "ωB97M-V": -0.65}], "agreement": {"margin": 0.05, "all methods": {"on_each_member's_sign": {"agree": 5, "disagree": 0}, "on_each_pair's_order": {"agree": 6, "disagree": 0, "too_close_to_tell": 4}}, "rev-vdW-DF2 against r²SCAN+rVV10": {"on_each_member's_sign": {"agree": 5, "disagree": 0}, "on_each_pair's_order": {"agree": 9, "disagree": 0, "too_close_to_tell": 1}, "mean_difference": 0.012, "mean_absolute_difference_as_percent_of_the_mean_size": 2.6, "mean_absolute_difference_in_changes_between_members_as_percent_of_their_mean_size": 11.1}, "RPBE-D3 against r²SCAN+rVV10": {"on_each_member's_sign": {"agree": 5, "disagree": 0}, "on_each_pair's_order": {"agree": 8, "disagree": 0, "too_close_to_tell": 2}, "mean_difference": 0.02, "mean_absolute_difference_as_percent_of_the_mean_size": 4.3, "mean_absolute_difference_in_changes_between_members_as_percent_of_their_mean_size": 19.4}, "HSE06-D3 against r²SCAN+rVV10": {"on_each_member's_sign": {"agree": 5, "disagree": 0}, "on_each_pair's_order": {"agree": 7, "disagree": 0, "too_close_to_tell": 3}, "mean_difference": -0.186, "mean_absolute_difference_as_percent_of_the_mean_size": 39.9, "mean_absolute_difference_in_changes_between_members_as_percent_of_their_mean_size": 34.7}, "ωB97M-V against r²SCAN+rVV10": {"on_each_member's_sign": {"agree": 5, "disagree": 0}, "on_each_pair's_order": {"agree": 9, "disagree": 0, "too_close_to_tell": 1}, "mean_difference": -0.13, "mean_absolute_difference_as_percent_of_the_mean_size": 27.9, "mean_absolute_difference_in_changes_between_members_as_percent_of_their_mean_size": 25.0}}}]}